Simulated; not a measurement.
{"property": "the segregation of a surface solute to a step, and its effect on the step's energy", "crystal": "fcc Cu", "terrace": "(111)", "step": "the A step (close-packed, with a square microfacet)", "guest": "Ga", "series": ["Solutes at the A step (close-packed, with a square microfacet) on Cu(111), by the guest", "Ga as a solute at steps, by the surface and its step"], "method": "Plane-wave PAW DFT in VASP 6.6.1, in r²SCAN+rVV10, PBEsol and RPBE, with the datasets Cu and Ga_d (made for PBE), a cutoff of 400 eV and 0.3 eV of first-order Methfessel–Paxton smearing, from which the energies are extrapolated to none. In rVV10, b is 11.95. PBEsol relaxed the atoms, keeping their symmetry, until no force passed 0.015 eV/Å, with rough real-space projectors and 8 k-points in the whole zone. Each method's energy is a single point on that structure, stretched to the method's own bulk lattice, on 40 k-points in PBEsol and as dense a mesh in the others. The runs have no spin. There is no spin–orbit, zero-point or thermal term. No reconstruction was tried, though some real faces and edges have one. The slab is a (557) vicinal face of 84 atoms, about 5 layers thick with its lowest 42 atoms held, whose terraces are 12.4 Å wide. It has one guest in each 7.6 Å along the steps. The k-mesh is about 1.4 times as dense each way as our usual one. All sites share that cell and k-mesh, and the single points have a dipole correction.", "definitions": "The guest took the place of one Cu atom in the top layer: in the terrace's middle, in the step's edge, or in its foot, which is the lower terrace's first bare row. It was also added against the step, where the next row would begin, and in each sort of hollow in the terrace's middle. Those slabs have one more Cu atom, which is counted at the bulk metal's energy, as if it came from a kink. Deeper sites, kinks and pairs of guests weren't tried, and any of them may lie lower. The binding is the lowest energy in the terrace's middle less the lowest at the step, so a positive one means that the guest gathers at steps. The ratio of occupancies is the Boltzmann factor of that alone, for dilute guests in equilibrium. The change in the step's energy is for moving one guest from the terraces to each 7.6 Å of step. Distances are PBEsol's, with the edge and the terrace's plane taken at the unrelaxed sites, and neighbours' coordinates are along the step, across it towards the lower terrace, and up from the terrace. A change in the work function is from the clean slab's, is converged only to about 0.04 eV, and is left out where a run's density hadn't settled enough for that.", "known_errors": "This method missed our check against 30 observations of whether a guest gathers at steps, which asked it to beat always guessing steps. The sign of r²SCAN+rVV10's binding was right in 27 of the 29 that it was run on, and PBEsol's and RPBE's in 28 of 30, exactly as many as by that guess. Every wrong sign was that of a binding within about 0.06 eV of zero, and r²SCAN+rVV10's for Fe in Pt compared unlike magnetic states. The test is weak: only two of the observed guests stay on terraces, several were seen as rows and not as single atoms, and it doesn't test the binding's size. Those counts are for our usual k-mesh. On a denser one, r²SCAN+rVV10's binding of S on Cu(100) goes from just under zero to 0.02 eV, which makes that sign wrong too. The cell's size is the largest numerical error that we found. In PBEsol tests of guests on Cu, Mo and Ru, terraces about 1.5 times as wide moved the binding by 0.01 to 0.12 eV, which is 5 to 40% of those over 0.1 eV. From five to seven layers, that of Cu in Mo ranged from 0.30 to 0.35 eV. From five to eight, that of In in Cu fell from 0.13 to 0.09 eV, though on a denser k-mesh only from 0.11 to 0.10. Denser meshes moved four guests' bindings by at most 0.02 eV (17%), but that of S on a thinner slab of Cu(100) from 0.03 to 0.06 eV. For 40 guests on Cu and Ag that we chose for their sensitivity to the mesh, one 1.4 times as dense each way as our usual one moved the bindings by a median of 0.03 eV and by at most 0.05 eV, and those over 0.1 eV by 4 to 30%. On Al, a mesh 1.7 times as dense each way as our usual one moved them by up to 0.05 eV, which took that of Ag from 0.25 to 0.20 eV (20%). Relaxing in each method moved those of In and O on Cu, which have no spin, by under 0.01 eV (5%). In r²SCAN+rVV10 it lowered that of Mo in Cu, whose moment differs between methods, by 0.03 eV (19%). Randomly moved starts found no lower site in four cases.", "binding_to_the_step_eV": {"r²SCAN+rVV10": 0.01, "PBEsol": 0.02, "RPBE": 0.0}, "agreement": "Its sign is too close to tell in at least one method, which is within 0.05 eV of zero.", "energies_relative_to_that_in_the_terrace_eV": {"in the edge": {"r²SCAN+rVV10": -0.01, "PBEsol": -0.02, "RPBE": 0.0}, "in the foot": {"r²SCAN+rVV10": 0.18, "PBEsol": 0.15, "RPBE": 0.14}, "added against the step": {"r²SCAN+rVV10": 0.25, "PBEsol": 0.24, "RPBE": 0.2}, "added on the terrace": {"r²SCAN+rVV10": 0.95, "PBEsol": 0.94, "RPBE": 0.69}}, "lowest_at_the_step": {"r²SCAN+rVV10": "in the edge", "PBEsol": "in the edge", "RPBE": "in the edge"}, "check_of_the_k_mesh": "On the relaxations' mesh, which is about 2.1 times as coarse each way, PBEsol's binding changes by -76 meV, and its energies relative to the terrace by up to 85 meV.", "log10_of_the_ratio_of_the_best_step_site's_occupancy_to_the_best_terrace_site's": {"25 °C": {"r²SCAN+rVV10": 0.2, "PBEsol": 0.3, "RPBE": -0.1}, "200 °C": {"r²SCAN+rVV10": 0.1, "PBEsol": 0.2, "RPBE": 0.0}, "400 °C": {"r²SCAN+rVV10": 0.1, "PBEsol": 0.1, "RPBE": 0.0}}, "change_in_the_step's_energy_at_this_coverage_meV_per_ang": {"r²SCAN+rVV10": -2, "PBEsol": -3, "RPBE": 0}, "clean_step_energy_from_thicker_slabs_meV_per_ang": {"r²SCAN+rVV10": 132, "PBEsol": 125, "RPBE": 91}, "sites": [{"site": 1, "place": "in the terrace", "nearest_atoms": "6 Cu of the terrace at 2.51 to 2.54 Å and 3 Cu beneath the surface at 2.68 Å", "above_the_terrace's_plane_ang": 0.17, "energy_relative_to_that_in_the_terrace_eV": {"r²SCAN+rVV10": 0.0, "PBEsol": 0.0, "RPBE": 0.0}, "neighbours_from_the_guest_ang": ["Cu -1.26 2.16 -0.20", "Cu 1.26 2.16 -0.20", "Cu -1.26 -2.17 -0.19", "Cu 1.26 -2.17 -0.19", "Cu 2.53 0.00 -0.19", "Cu -2.53 0.00 -0.19", "Cu -1.26 -0.74 -2.25", "Cu 1.26 -0.74 -2.25", "Cu 0.00 1.45 -2.26"]}, {"site": 2, "place": "in the edge", "nearest_atoms": "2 Cu of the terrace at 2.51 Å, 2 Cu of the edge at 2.52 Å, 2 Cu beneath the surface at 2.55 Å and 1 Cu of the foot at 2.55 Å", "beyond_the_edge_ang": -0.08, "above_the_edge_ang": -0.02, "energy_relative_to_that_in_the_terrace_eV": {"r²SCAN+rVV10": -0.01, "PBEsol": -0.02, "RPBE": 0.0}, "neighbours_from_the_guest_ang": ["Cu 1.27 -2.17 -0.03", "Cu -1.27 -2.17 -0.03", "Cu 2.52 -0.03 -0.11", "Cu -2.52 -0.03 -0.11", "Cu 1.26 -0.62 -2.12", "Cu -1.26 -0.62 -2.12", "Cu 0.00 1.58 -2.00"]}, {"site": 3, "place": "in the foot", "nearest_atoms": "1 Cu of the edge at 2.48 Å, 2 Cu of the terrace at 2.49 Å, 2 Cu of the foot at 2.54 Å and 5 Cu beneath the surface at 2.61 to 2.71 Å", "beyond_the_edge_ang": 1.57, "above_the_edge_ang": -1.88, "energy_relative_to_that_in_the_terrace_eV": {"r²SCAN+rVV10": 0.18, "PBEsol": 0.15, "RPBE": 0.14}, "neighbours_from_the_guest_ang": ["Cu 0.00 -1.73 1.78", "Cu 1.27 2.13 -0.21", "Cu -1.27 2.13 -0.21", "Cu 2.54 -0.06 -0.14", "Cu -2.54 -0.06 -0.14", "Cu 1.27 -2.27 -0.24", "Cu -1.27 -2.27 -0.24", "Cu 0.00 1.35 -2.25", "Cu 1.26 -0.83 -2.25", "Cu -1.26 -0.83 -2.25"]}, {"site": 4, "place": "added against the step", "nearest_atoms": "2 Cu of the foot at 2.46 Å, 1 Cu of the terrace at 2.49 Å and 2 Cu of the edge at 2.50 Å", "beyond_the_edge_ang": 2.09, "above_the_edge_ang": -0.1, "energy_relative_to_that_in_the_terrace_eV": {"r²SCAN+rVV10": 0.25, "PBEsol": 0.24, "RPBE": 0.2}, "neighbours_from_the_guest_ang": ["Cu 1.32 -0.59 -2.00", "Cu -1.32 -0.59 -2.00", "Cu 0.00 1.59 -1.92", "Cu 1.26 -2.16 0.01", "Cu -1.26 -2.16 0.01"]}, {"site": 5, "place": "added on the terrace, in an hcp hollow", "nearest_atoms": "3 Cu of the terrace at 2.44 Å", "above_the_terrace's_plane_ang": 1.89, "energy_relative_to_that_in_the_terrace_eV": {"r²SCAN+rVV10": 0.95, "PBEsol": 0.94, "RPBE": 0.69}, "change_in_the_work_function_eV": {"PBEsol": -0.24}, "neighbours_from_the_guest_ang": ["Cu 0.00 -1.49 -1.93", "Cu 1.29 0.73 -1.94", "Cu -1.29 0.73 -1.94"]}, {"site": 6, "place": "added on the terrace, in an fcc hollow", "nearest_atoms": "3 Cu of the terrace at 2.44 to 2.45 Å", "above_the_terrace's_plane_ang": 1.89, "energy_above_this_place's_lowest_in_the_relaxations_eV": {"PBEsol": 0.03}}], "clean_slab_in_PBEsol": {"work_function_eV": 4.78, "atom_of_the_terrace": {"neighbours_within_3.0_ang": 9, "filled_d_states'_centre_relative_to_the_Fermi_level_eV": -2.59}, "atom_of_the_foot": {"neighbours_within_3.0_ang": 10, "filled_d_states'_centre_relative_to_the_Fermi_level_eV": -2.65}, "atom_of_the_edge": {"neighbours_within_3.0_ang": 7, "filled_d_states'_centre_relative_to_the_Fermi_level_eV": -2.41}}, "bulk_lattices_ang": {"r²SCAN+rVV10": {"a": 3.571}, "PBEsol": {"a": 3.57}, "RPBE": {"a": 3.677}}, "run_times": ["r²SCAN+rVV10 fit of a bulk lattice, in VASP (1 atoms): 269 s on 16 vCPUs (AMD EPYC).", "PBEsol fit of a bulk lattice, in VASP (1 atoms): 50 s on 16 vCPUs (AMD EPYC).", "RPBE fit of a bulk lattice, in VASP (1 atoms): 55 s on 16 vCPUs (AMD EPYC).", "PBEsol relaxation of a slab, in VASP (28 atoms): 550 s on 16 vCPUs (AMD EPYC).", "PBEsol relaxation of a slab, in VASP, 6 runs (84 to 85 atoms): 741 to 1,224 s each on 32 vCPUs (AMD EPYC).", "PBEsol single point of a slab, in VASP, 7 runs (84 to 85 atoms): 1,301 to 3,162 s each on 32 vCPUs (AMD EPYC, Intel Xeon).", "r²SCAN+rVV10 single point of a slab, in VASP, 5 runs (84 to 85 atoms): 1,998 to 3,759 s each on 32 vCPUs (AMD EPYC, Intel Xeon).", "RPBE single point of a slab, in VASP, 5 runs (84 to 85 atoms): 1,880 to 3,244 s each on 32 vCPUs (AMD EPYC, Intel Xeon)."]}